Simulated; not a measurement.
{"formula": "FrSbF6", "space_group": "R-3", "property": "relaxed structure and formation energy", "method": {"name": "r²SCAN", "program": "dft", "known_error": "On oxides and halides in our tests, it missed measured formation enthalpies by 0.07 eV per atom and volumes by 1% on average."}, "notes": ["A learned potential took the relaxation's first steps, and DFT finished it. No distortion of lower symmetry was looked for, except any that an order of spins or orbitals brings, so the crystal may be unstable against one.", "The values with spin–orbit coupling rest on a further run, with no atom moved. All the others leave it out.", "The hull is built from a list of measured and predicted phases of these elements, in the same method. Most of those were relaxed by a learned potential and then loosely by DFT, which in a few left the potential's cell as it was.", "The formation energy is relative to bcc Fr (a calculated form, as the solid has never been made), rhombohedral Sb and F₂ molecules.", "Nearly all the compounds of Fr from which the hull is built are copies of like elements' compounds, so a missing competing phase is likelier than usual.", "Francium has no stable isotope, so this crystal is radioactive.", "The gap of a halide in r²SCAN is typically 25 to 35% too narrow, by our tests.", "With spin–orbit coupling a gap in r²SCAN is usually too narrow, so it needn't be nearer the real one than the gap without."], "structure": {"cell": {"a": 7.986, "c": 8.267}, "sites": [["Fr", "3a", 0, 0, 0], ["Sb", "3b", 0, 0, 0.5], ["F", "18f", 0.0484, 0.2121, 0.6344]], "relaxed_in": "r²SCAN", "before_relaxation": {"source": "a guess, made by putting other elements into another crystal's structure, with its cell estimated from like compounds, by learned potentials and a fit to DFT's volumes", "space_group": "R-3", "cell": {"a": 7.964, "c": 8.119}, "sites": [["Fr", "3a", 0, 0, 0], ["Sb", "3b", 0, 0, 0.5], ["F", "18f", 0.046, 0.2144, 0.6387]]}}, "values": {"formation_energy_eV_per_atom": -2.781, "energy_above_hull_meV_per_atom": 0, "band_gap_eV": 6.29, "gap_is_direct": false, "least_direct_gap_eV": 6.39, "density_g_per_cm3": 5.01, "volume_Å3_per_atom": 19.02, "magnetic_order": "none", "formation_energy_with_spin_orbit_eV_per_atom": -2.775, "band_gap_with_spin_orbit_eV": 5.98, "least_direct_gap_with_spin_orbit_eV": 6.07, "dimensions_of_bonding": 3, "is_polar": false, "nearest_neighbours_Å": {"Sb–F": 1.9, "Fr–F": 3.19}, "neighbours": {"Fr": "12 F (6 at 3.19 and 6 at 3.39 Å) [distorted FrF₁₂ cuboctahedron]", "Sb": "6 F at 1.90 Å [SbF₆ octahedron]", "F": "1 Sb at 1.90 Å and 2 Fr at 3.19 and 3.39 Å"}, "lowest_mixture_of_other_formulas": [{"formula": "FrSb2F11", "space_group": "P2_1/c", "share_of_atoms": 0.875, "formation_energy_eV_per_atom": -2.632, "structure_is_by_analogy": true}, {"formula": "FrF", "space_group": "Fm-3m", "share_of_atoms": 0.125, "formation_energy_eV_per_atom": -2.761, "structure_is_by_analogy": true}], "energy_above_that_mixture_meV_per_atom": -133}, "notes_on_the_results": {"notes": ["Another structure of this formula, one built by analogy with a form of CsSbF₆, in space group R-3m, lies 4 meV per atom above the crystal, which counts as a tie, and its volume is about 5% larger.", "The relaxed crystal is itself among the listed phases, one built by analogy with a form of CsSbF₆.", "No moments survive from a start with parallel spins.", "The band gap is indirect, from the zone-boundary point k = (0.5, 0, 0.5) to Γ. The least direct gap lies at Γ. Here k is in the reciprocal axes of the conventional cell."]}, "run_times": {"relaxation_and_ground_state": ["The learned potential PET-MAD, first guess at the structure, which DFT may not use (8 atoms): 16 s on 4 vCPUs (AMD EPYC).", "r²SCAN single point, 3 runs (8 atoms): from 3 s (54 k-points) to 11 s (81 k-points, spin-polarised) on 4 vCPUs (AMD EPYC), summing to 23 s.", "r²SCAN relaxation (8 atoms, 81 k-points, 8 steps): 17 s on 4 vCPUs (AMD EPYC).", "r²SCAN single point with band energies, 2 runs (8 atoms, 81 k-points): 11 s (bands at 25 k-points) and 15 s (bands at 76 k-points) on 4 vCPUs (Intel Xeon).", "r²SCAN+SOC single point with band energies (8 atoms, 54 k-points, bands at 10 k-points): 23 s on 4 vCPUs (AMD EPYC).", "r²SCAN+SOC single point with band energies (8 atoms, 54 k-points, with a search for the band edges over many further k-points): 56 s on 16 vCPUs (Intel Xeon).", "Together these used 22 vCPU-minutes."]}}